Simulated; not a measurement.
{"series": "The 180° wall on (100), with the tetragonal pattern reversed and the polar layers in register, moving so that the threefold oxygens pass through the cations' plane, into the next tetrahedron along c, in ZrO₂, on its own relaxed lattice, with a defect at (0, 0, 0) and (0.25, −0.25, 0.25) of the non-polar parent's cell, in a supercell of 192 sites", "what_changes": "the defect", "about": "These values are gathered from the members' own records, and the series may have further members that aren't given here. A pair of members is compared in the methods that have both. The methods disagree on it if two put it in opposite orders, each by more than any stated margin, and it's otherwise too close to tell if one is within that margin. Signs are counted likewise. A percentage is null where the mean size is within the margin. Agreement between methods doesn't show that they're right.", "quantities": [{"quantity": "the defect's binding energy to the wall, in eV", "methods_and_checks": ["Plane-wave PAW DFT at 0 K in the DFT code. The structures are r²SCAN+rVV10's, and the other methods are single points on those, scaled to their own lattices. No measured binding energy was found. In cells of 1.5 to 2.25 times the area, those of 54 cases in wurtzites changed on average by 7% of their mean size (one more took another form), three in PbTiO₃ by 27% and nine in HfO₂ by 23%."], "members": [{"member": "Al in place of Zr paired with a vacancy of O, with a charge of +1", "note": "The defect's own distortion blurs where the wall lies, so the wall's places are only numbered, as the bands join them. A wall can slide as it relaxes, and several starts can end as one, so the numbered places needn't be those where it was put, nor evenly spaced. In 3 of the 7 relaxed structures, which are marked below, a host atom lies over 1 Å from its place in the clean cell, so the defect has changed its form there. Any value that rests on them includes that change, which in so narrow a cell can take in a whole layer of oxygen. Such a layer can be half reversed, so the wall's places are then only nominal, a lower form at one place may have been refused as another's, and one step's barrier isn't like for like with other defects'.", "r²SCAN+rVV10": 0.987, "r²SCAN": 1.044, "PBEsol": 0.952, "LDA": 0.883, "HSE06": 1.122}, {"member": "La in place of Zr paired with a vacancy of O, with a charge of +1", "note": "In 1 of the 9 states, which are marked below, an atom has entered the vacancy's cage of counter-ions or gone over halfway to its site, or lies over 1.8 Å off the clean wall's path. Their energies include that hop, so no binding, barrier or difference between the domains is given that would rest on them. At 3 of its places the flat wall was no minimum, and all or part of it moved with no barrier.", "r²SCAN+rVV10": 1.356, "r²SCAN": 1.432, "PBEsol": 1.297, "LDA": 1.277, "HSE06": 1.56}, {"member": "Y in place of Zr paired with a vacancy of O, with a charge of +1", "note": "In 1 of the 11 states, which are marked below, an atom has entered the vacancy's cage of counter-ions or gone over halfway to its site, or lies over 1.8 Å off the clean wall's path. Their energies include that hop, so no binding, barrier or difference between the domains is given that would rest on them. In 1 of the 7 relaxed structures, which are marked below, a host atom lies over 1 Å from its place in the clean cell, so the defect has changed its form there. Any value that rests on them includes that change, which in so narrow a cell can take in a whole layer of oxygen. Such a layer can be half reversed, so the wall's stated distances are then only nominal, a lower form at one place may have been refused as another's, and one step's barrier isn't like for like with other defects'. At 1 of its places the flat wall was no minimum, and all or part of it moved with no barrier. At its lowest place the wall is partway through a step. Holding it there costs more for a larger area, so the binding depends on the defects' spacing.", "r²SCAN+rVV10": 1.254, "r²SCAN": 1.306, "PBEsol": 1.181, "LDA": 1.16, "HSE06": 1.395}], "agreement": {"margin": 0.02, "all methods": {"on_each_member's_sign": {"agree": 3, "disagree": 0}, "on_each_pair's_order": {"agree": 3, "disagree": 0}}, "r²SCAN against r²SCAN+rVV10": {"on_each_member's_sign": {"agree": 3, "disagree": 0}, "on_each_pair's_order": {"agree": 3, "disagree": 0}, "mean_difference": 0.0617, "mean_absolute_difference_as_percent_of_the_mean_size": 5.1, "mean_absolute_difference_in_changes_between_members_as_percent_of_their_mean_size": 6.5}, "PBEsol against r²SCAN+rVV10": {"on_each_member's_sign": {"agree": 3, "disagree": 0}, "on_each_pair's_order": {"agree": 3, "disagree": 0}, "mean_difference": -0.0557, "mean_absolute_difference_as_percent_of_the_mean_size": 4.6, "mean_absolute_difference_in_changes_between_members_as_percent_of_their_mean_size": 10.3}, "LDA against r²SCAN+rVV10": {"on_each_member's_sign": {"agree": 3, "disagree": 0}, "on_each_pair's_order": {"agree": 3, "disagree": 0}, "mean_difference": -0.0923, "mean_absolute_difference_as_percent_of_the_mean_size": 7.7, "mean_absolute_difference_in_changes_between_members_as_percent_of_their_mean_size": 6.8}, "HSE06 against r²SCAN+rVV10": {"on_each_member's_sign": {"agree": 3, "disagree": 0}, "on_each_pair's_order": {"agree": 3, "disagree": 0}, "mean_difference": 0.16, "mean_absolute_difference_as_percent_of_the_mean_size": 13.3, "mean_absolute_difference_in_changes_between_members_as_percent_of_their_mean_size": 18.7}}}]}